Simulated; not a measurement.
{"formula": "MgRu2Al10", "space_group": "Cmcm", "property": "plasma frequency and Fermi velocity", "method": {"name": "r²SCAN", "program": "The DFT code and BoltzTraP2 26.3.1", "known_error": "In our tests on 28 metals, its plasma frequencies missed the measured ones by 13% in the median and were mostly too high, most of all in the magnets Fe and FeSn, at 1.7 and 2.6 times the measured."}, "notes": ["BoltzTraP2 interpolated the bands from 1658 irreducible k-points. The sums over the Fermi surface are at 300 K, without spin–orbit coupling. The plasma frequency is Drude's, unscreened. All electrons are taken to have one mean free path λ, which isn't calculated. Correlations that make electrons heavier are left out."], "values": {"plasma_frequency_eV": 2.3, "rms_fermi_velocity_1e5_m_per_s": 3.61, "resistivity_times_mean_free_path_1e-16_ohm_m2": 36.8, "lowest_plasma_frequency_eV": 2.03, "highest_plasma_frequency_eV": 2.43, "resistivity_times_mean_free_path_along_best_axis_1e-16_ohm_m2": 32.6, "resistivity_times_mean_free_path_along_worst_axis_1e-16_ohm_m2": 46.8}, "structure": {"cell": {"a": 9.063, "b": 10.144, "c": 8.979}, "sites": [["Mg", "4c", 0, 0.1344, 0.25], ["Ru", "8d", 0.25, 0.25, 0], ["Al", "8e", 0.2295, 0, 0], ["Al", "8f", 0, 0.1465, 0.5974], ["Al", "8f", 0, 0.3737, 0.0398], ["Al", "8g", 0.1516, 0.6295, 0.25], ["Al", "8g", 0.2167, 0.3627, 0.25]], "relaxed_in": "r²SCAN", "starting_structure": "a guess, made by putting other elements into a known structure and scaling its cell"}, "ground_state": {"method": "r²SCAN", "program": "dft", "energy_above_hull_meV_per_atom": 9, "magnetic_order": "none"}, "notes_on_the_results": {"notes": ["The plasma frequency is 2.43 eV along b, 2.41 along c and 2.03 along a, with a root mean square of 2.30. On their own k-mesh, these sums have 0.25 states per eV and atom at the Fermi level.", "The resistivity times λ is 32.6 × 10⁻¹⁶ Ω m² along b, 33.8 along c and 46.8 along a, with a harmonic mean of 36.8."]}, "run_times": {"this_property": ["r²SCAN single point with band energies, 10 runs (26 atoms, 108 k-points): from 13 s (bands at 42 k-points) to 54 s (bands at 640 k-points) on 16 vCPUs (AMD EPYC), summing to 5.1 min.", "BoltzTraP2, band interpolation and Boltzmann transport, 5 runs (26 atoms, 8 bands): from 2 s (42 irreducible k-points) to 14 s (1,658 irreducible k-points) on 4 vCPUs (Intel Xeon), summing to 23 s.", "Together these used 84 vCPU-minutes."]}}